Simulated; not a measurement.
{"formula": "AlTa4Te6Se2", "space_group": "Imm2", "property": "orbital make-up of the electronic states", "method": {"name": "r²SCAN+rVV10, with Löwdin's projections of the states", "program": "our DFT code", "known_error": "In our tests on 61 crystals, our DFT code and VASP agreed within 0.05 eV on a centre and 1 point on a share nine times in ten, but another choice of orbitals often changes a share by 10 to 60% of itself, and typically moves a centre by 0.1 eV, or by 0.3 for an early metal's d and 0.7 for a metal's p."}, "notes": ["Our DFT code projects the states on free atoms' orbitals, made orthogonal by Löwdin's method, and our own script averages over energy, so counts and shares are approximate.", "A shell's centre is the mean energy of the middle 80% of its filled states, over all its element's atoms, and its marks are the means around their 10% and 90% points. Its count includes its share of the bonds, so a formally empty shell has one too.", "Energies are from the valence-band top, and states are counted down to −17 eV. A shell may have gaps between its marks, so its centre is a mean and needn't be a level. Weight in a distant band can pull a mark far out, and the centre too.", "The shares of the highest filled and the lowest empty state are means over any states that are degenerate with them. Those within 0.3 eV can differ, since a flatter band nearby can outweigh that state.", "The rest of the states lies in shells that aren't named, such as most elements' outer s, or in no orbital, as between the atoms. Most metals' empty p shells aren't projected on, so their neighbours' counts and shares take in part of that weight.", "These states are calculated without spin–orbit coupling, which would split Se 4p, Ta 5d and Te 5p.", "The remaining notes are on the crystal's structure and ground state.", "r²SCAN+rVV10 can choose the wrong magnetic order, or give one to a crystal that really has none."], "caution": "The crystal's structure or ground state is in some doubt; see the notes after the results.", "structure": {"cell": {"a": 7.728, "b": 7.919, "c": 10.961}, "sites": [["Al", "2a", 0, 0, 0], ["Ta", "4c", 0.186, 0, 0.4148], ["Ta", "4d", 0, 0.21, 0.6059], ["Te", "4c", 0.2662, 0, 0.1455], ["Te", "4c", 0.2686, 0, 0.6578], ["Te", "4d", 0, 0.2786, 0.8753], ["Se", "4d", 0, 0.2623, 0.3803]], "relaxed_in": "r²SCAN+rVV10", "starting_structure": "a guess, made by putting other elements into another crystal's structure, and relaxing or resizing it with learned potentials"}, "values": {"filled_shells": {"Al 3p": {"electrons_per_atom": 1.9, "centre_eV": null, "lower_mark_eV": null, "upper_mark_eV": -1.5}, "Ta 5d": {"electrons_per_atom": 4.0, "centre_eV": -2.5, "lower_mark_eV": null, "upper_mark_eV": -0.4}, "Te 5s": {"electrons_per_atom": 1.7, "centre_eV": -11.6, "lower_mark_eV": -12.5, "upper_mark_eV": -8.1}, "Te 5p": {"electrons_per_atom": 4.3, "centre_eV": -3.17, "lower_mark_eV": -5.6, "upper_mark_eV": -1.4}, "Se 4p": {"electrons_per_atom": 4.3, "centre_eV": -3.7, "lower_mark_eV": -5.4, "upper_mark_eV": -1.8}}, "shares_within_0.3_eV_of_the_valence_band_top_percent": {"Ta 5d": 79, "Te 5p": 8, "Se 4p": 7, "Al 3p": 1, "the rest": 4}, "shares_within_0.3_eV_of_the_conduction_band_bottom_percent": {"Ta 5d": 79, "Te 5p": 7, "Se 4p": 5, "Al 3p": 2, "Te 5s": 1, "the rest": 5}, "shares_of_the_highest_filled_state_percent": {"Ta 5d": 77, "Se 4p": 12, "Te 5p": 8, "the rest": 3}, "shares_of_the_lowest_empty_state_percent": {"Ta 5d": 75, "Te 5p": 8, "Al 3p": 6, "Se 4p": 3, "Te 5s": 1, "the rest": 7}, "other_spins_edge_below_the_valence_band_top_eV": 0.28, "other_spins_edge_above_the_conduction_band_bottom_eV": 0.02, "top_and_bottom_have_opposite_spins": false}, "ground_state": {"method": "r²SCAN+rVV10", "program": "our DFT code", "energy_above_hull_meV_per_atom": 0, "magnetic_order": "ferromagnetic", "kind_of_order_is_decided_in_this_method": false}, "notes_on_the_results": {"notes": ["Part of Al 3p lies far down, among the s bands, which pull its lower mark down to −11.8 eV, and can pull its centre too, which comes out at −5.63 eV, so neither is given as a value.", "Part of Ta 5d lies far down, among the s bands, which pull its lower mark down to −7.0 eV, so that isn't given as a value.", "The remaining notes are on the crystal's structure and ground state.", "The magnetic order is undecided, since the lowest states are too close to rank with confidence.", "The gap depends on the order: in r²SCAN+rVV10 and on the same k-points, another state, with opposed spins and no net moment, has a gap that is 0.09 eV wider.", "In r²SCAN+rVV10, a gap as narrow as this crystal's is often half the real one, or less."]}, "run_times": {"this_property": ["Our DFT code, r²SCAN+rVV10 single point with density of states (13 atoms, 5×5×5 k-mesh, 9×9×9 k-mesh for the density of states, spin-polarised): 2.2 min on 16 vCPUs (AMD EPYC)."]}}